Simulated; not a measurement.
{"series": "Pairs of Ge on a site of La with a defect on a site of O in hexagonal La2O3, at the charge +2", "what_changes": "the partner", "about": "These values are gathered from the members' own records, and the series may have further members that aren't given here. A pair of members is compared in the methods that have both. The methods disagree on it if two put it in opposite orders, each by more than any stated margin, and it's otherwise too close to tell if one is within that margin. Signs are counted likewise. A percentage is null where the mean size is within the margin. Agreement between methods doesn't show that they're right.", "quantities": [{"quantity": "the relaxation volume with the Fermi level tied to the conduction band's edge, in Å³", "methods_and_checks": ["Plane-wave PAW DFT, from supercells' stresses, with each method on its own lattice. Against measurements, and as a share of their mean size, HSE06 missed the volumes of 12 dopants in Si, Ge, GaAs and diamond by 20% on average, the pressure shifts of 16 levels in Si, Ge, GaAs and InP by 19%, and the traceless dipoles of 6 defects in Si and diamond by 26%, with every clear sign right. Most of those levels' shifts are largely the band's own. No other host was checked, and so no oxide or nitride."], "members": [{"member": "F on a site of O", "HSE06": 3.9, "DD-r²SCAN": 1.7, "r²SCAN": 1.9}, {"member": "N on a site of O", "HSE06": 2.6, "DD-r²SCAN": 0.4, "r²SCAN": 1.1}], "agreement": {"margin": 0.7, "all methods": {"on_each_member's_sign": {"agree": 1, "disagree": 0, "too_close_to_tell": 1}, "on_each_pair's_order": {"agree": 1, "disagree": 0}}, "DD-r²SCAN against HSE06": {"on_each_member's_sign": {"agree": 1, "disagree": 0, "too_close_to_tell": 1}, "on_each_pair's_order": {"agree": 1, "disagree": 0}, "mean_difference": -2.2, "mean_absolute_difference_as_percent_of_the_mean_size": 67.7, "mean_absolute_difference_in_changes_between_members_as_percent_of_their_mean_size": 0.0}, "r²SCAN against HSE06": {"on_each_member's_sign": {"agree": 2, "disagree": 0}, "on_each_pair's_order": {"agree": 1, "disagree": 0}, "mean_difference": -1.75, "mean_absolute_difference_as_percent_of_the_mean_size": 53.8, "mean_absolute_difference_in_changes_between_members_as_percent_of_their_mean_size": 38.5}}}]}